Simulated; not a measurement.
{"formula": "Ba3Sc2Ge4O14", "space_group": "C2", "property": "surface energy and band edges", "of": {"face": "(0 0 1)", "terminations": ["O, with O at 0.48 Å and 3 O at 0.69 Å beneath it as cut", "2 O, with Ba3Sc at 1.08 Å beneath it as cut"]}, "method": {"name": "r²SCAN on a slab", "program": "dft"}, "notes": ["The cut parts a slightly buckled plane of atoms, and a face that ends in the whole plane can have very different values.", "The slab's two sides differ, so its energy and stress are their means, and any pair of numbers is in the order of the terminations.", "The slab is bare and stoichiometric. A learned potential (PET-OMat) chose its cut.", "The remaining notes are on the crystal's structure and ground state.", "The gap in r²SCAN is typically 20 to 30% too narrow, by our tests."], "caution": "Some of these results are doubtful; see the notes after them.", "structure": {"cell": {"a": 15.1, "b": 8.331, "c": 5.438, "beta": 91.66}, "sites": [["Ba", "2a", 0, 0, 0], ["Ba", "4c", 0.209, 0.6665, 0.9862], ["Sc", "2a", 0, 0.4537, 0], ["Sc", "2b", 0, 0.6641, 0.5], ["Ge", "4c", 0.1258, 0.3338, 0.4705], ["Ge", "4c", 0.1683, 0.9588, 0.5112], ["O", "4c", 0.0612, 0.2683, 0.224], ["O", "4c", 0.0673, 0.6162, 0.199], ["O", "4c", 0.0881, 0.8417, 0.6478], ["O", "4c", 0.0917, 0.4733, 0.687], ["O", "4c", 0.1575, 0.156, 0.6421], ["O", "4c", 0.1746, 0.9543, 0.1981], ["O", "4c", 0.2288, 0.3985, 0.3406]], "relaxed_in": "r²SCAN", "starting_structure": "a guess, made by putting other elements into another crystal's structure, and relaxing or resizing it with learned potentials", "slab": {"atoms": 69, "thickness_A": 16.3, "surface_cell": {"a": 8.33, "b": 8.62, "gamma": 118.9}}}, "values": {"mean_surface_energy_J_per_m2": null, "ionisation_energy_eV": null, "electron_affinity_eV": null}, "ground_state": {"method": "r²SCAN", "program": "dft", "energy_above_hull_meV_per_atom": 1, "magnetic_order": "none"}, "notes_on_the_results": {"notes": ["As cut, the slab has an electric field inside, from a polar cut or from charge that passes between its sides, and it wasn't relaxed. Another termination of this face needn't have one. Such a field tilts a slab's levels, and makes its energy depend on its thickness. So its figures are unreliable, and none is given as a value.", "The cut breaks 11.1 Ba–O (2.70 to 2.96 Å), 4.8 Sc–O (1.99 to 2.23 Å) and 1.6 Ge–O (1.71 Å) bonds per nm², besides 1.6 Ba–O (3.38 Å) contacts, for the two new faces together."], "on_the_method": {"known_error": "None applies, since it gives no value."}}, "run_times": {"this_property": ["The learned potential PET-OMat, first guess at the structure, which DFT may not use (23 atoms): 9 s on 4 vCPUs (Intel Xeon).", "The learned potential PET-OMat, screening and relaxations of candidate slabs, 5 runs (at most 128 atoms): from 1.9 min (1 face) to 14 min (14 faces) on 16 vCPUs (AMD EPYC), summing to 27 min.", "r²SCAN single point, 15 runs: from 11 s (69 atoms, 4 k-points, cell with vacuum) to 12 min (69 atoms, 49 k-points, cell with vacuum) on 16 vCPUs, summing to 43 min.", "r²SCAN single point, 5 runs (23 atoms): from 29 s (45 k-points) to 40 s (48 k-points) on 4 vCPUs (Intel Xeon), summing to 2.9 min.", "r²SCAN relaxation in a fixed cell, 4 runs (cell with vacuum): from 29 s (46 atoms, 6 k-points, 6 steps) to 3.2 min (69 atoms, 6 k-points, 11 steps) on 16 vCPUs, summing to 6.0 min.", "r²SCAN single point with band energies, 2 runs (cell with vacuum): 58 s (69 atoms, 12 k-points, bands at 22 k-points) and 2.0 min (115 atoms, 9 k-points, bands at 17 k-points) on 16 vCPUs (AMD EPYC).", "r²SCAN single point with band energies, 2 runs (23 atoms, bands at 1 k-point): 18 s (18 k-points) and 25 s (30 k-points) on 4 vCPUs (Intel Xeon).", "HSE06 single point with band energies (23 atoms, 18 k-points, bands at 1 k-point): 24 s on 16 vCPUs (Intel Xeon).", "HSE06 single point (69 atoms, 4 k-points, cell with vacuum): 83 s on 16 vCPUs (AMD EPYC).", "Together these used 22 vCPU-hours.", "These runs were for 5 cuts of its faces together."]}}